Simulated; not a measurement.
{"material": "Pmmn Cu₃Al(100) on P-3m1 La₂O₃(0001)", "family": "metals on semiconductors and insulators", "design": {"substrate": "La2O3", "film": "Cu3Al", "fit": 1}, "method": "One abrupt interface between two stoichiometric slabs in vacuum, at 0 K, with the film strained to the substrate. Indices are on the axes of each space group's standard setting. Each crystal was relaxed beforehand in r²SCAN+rVV10 in VASP. The learned potential PET-MAD ranked its faces and endings, and with D3 chose the arrangement, and but for magnetic metals and some other magnets set the film's thinning and inner displacements and each slab's far face, which DFT holds as they are. r²SCAN+rVV10 in our DFT code (PAW, 480 eV, dipole correction) relaxed up to 6 Å on each side of the interface, and the same atoms of each slab alone, for up to three pairs of endings. The values are those of the pair with the highest work of separation less the cost of its two cuts, which is the potential's less what the bare slabs gain in DFT. Band edges are those of the unstrained bulk crystals in HSE06, plus any spin–orbit shift from r²SCAN in VASP, lined up by the atoms' potentials in each slab's middle, and followed to the interface along any field there.", "check_against_measurements": {"summary": "The barriers were compared with published measurements on 249 pairs, whatever face was measured and with a pair's two barriers related by its measured gap, and were 0.45 eV off for electrons and 0.53 for holes (root mean square), with the largest misses on wide gaps. Their differences between two substrates under one metal beat predicting none, though for electrons only narrowly without the gaps of over 5 eV, but those between two metals on one substrate didn't: they were 0.44 eV off against 0.38, though 70% of those measured at 0.2 eV or more had the right sign. The works were compared with those of 62 pairs, mostly from liquid drops on ceramics or glass and then raised by 28% (the median by which the solid metals' calculated surface energies exceed their liquids' measured surface tensions), and were 0.76 J/m² too high on average, most of all on nitrides, SiC and diamond, and their differences were worse than predicting none (1.04 against 0.54 J/m²). The dipole is unchecked. Where two metals' barriers were calculated to differ by 0.65 eV or more, the measured difference was typically a third of that, so a ranking of metals is the calculation's, and may not hold in real contacts. The 25 electron barriers that were calculated at 0.6 eV or less, with 1.5 eV or more for holes, were 0.5 eV too low on average. About a fifth of the library was added after this comparison: most of its magnets, ordered alloys and semimetals, every crystal of over 24 atoms, and those with Pr, Nd or a noble gas. Eleven electron barriers with those metals, seven of them Cr's, were then 0.77 eV off, or 0.43 without Cr on BN, which was 2.2 eV too low. Three more were stopped unfinished.", "properties": {"electron barrier": {"bar": "missed, with an error in a change of substrate of 0.63 eV, against a bar of 0.40 and 1.31 for predicting no change", "least_change_taken_as_resolved": "0.65 eV"}, "hole barrier": {"bar": "missed, with an error in a change of substrate of 0.80 eV, against a bar of 0.40 and 1.71 for predicting no change", "least_change_taken_as_resolved": "0.8 eV"}}, "failed": {"a barrier's change between two metals on one substrate": "an error of 0.44 eV, against a bar of 0.40 and 0.38 for predicting no change", "work of separation": "an error in a change of 1.04 J/m², against a bar of 0.45 and 0.54 for predicting no change"}}, "known_limit": "Against measurements of liquid metals on crystals with a gap, this method's works of separation did worse than predicting no change. They are those of ideal, clean faces, and can be many times the measured ones, above all on diamond, SiC and nitrides.", "warnings": ["Nothing tests how far the two crystals would react in time, or whether this interface could be grown. Other faces, endings or oxygen contents can give very different values."], "substrate": {"formula": "La2O3", "space_group": "P-3m1", "lattice_lengths_A": [3.924, 3.924, 6.077], "face": "(0001)", "cells_in_the_ending": 1, "outer_planes_before_relaxing": "O, La at 0.7 Å, O at 2.1 Å", "on_the_relaxed_bare_face": "each element's outermost atom lies at a depth of 0.0 Å for O and 0.6 Å for La", "hse06_gap_eV": 5.27, "r2scan_rvv10_gap_without_spin_orbit_coupling_eV": 4.18, "spin_orbit_coupling_included": true, "bare_ionisation_energy_eV": 6.37, "bare_electron_affinity_eV": 1.09}, "film": {"formula": "Cu3Al", "space_group": "Pmmn", "lattice_lengths_A": [4.175, 5.096, 4.498], "face": "(100)", "cells_in_the_ending": 1, "outer_planes_before_relaxing": "Cu₃Al, Cu₃Al at 2.1 Å", "on_the_relaxed_bare_face": "each element's outermost atom lies at a depth of 0.0 Å for Al and 0.1 Å for Cu", "note": "The lattice lengths are the unstrained crystal's, and the bare levels the strained film's.", "bare_work_function_eV": 4.92}, "fit": "4 cells of Cu₃Al(100) on 7 of La₂O₃(0001), with [012] along [5-4-10], in 93.3 Å² and 201 atoms; the film is strained by +1.9% and −0.1% in the plane and −0.3% along its normal", "values": {"electron_barrier_eV": 2.02, "hole_barrier_eV": 3.25, "work_of_separation_J_per_m2": 1.08, "shortest_distance_across_A": 1.83, "interface_dipole_eV": 1.81}, "standard_errors": {}, "definitions": {"electron_barrier_eV": "The substrate's conduction edge less the Fermi level.", "hole_barrier_eV": "The Fermi level less the substrate's valence edge.", "work_of_separation_J_per_m2": "The energy to part the interface into two relaxed slabs, with the film still strained.", "shortest_distance_across_A": "The shortest distance between an atom of the substrate and one of the film.", "interface_dipole_eV": "How far joining raises the film's levels against the substrate's, from where a common vacuum level puts them."}, "search": ["the learned potential PET-MAD, with D3's dispersion, relaxed 32 placings, and has a work of separation of 1.44 J/m² for this one", "La₂O₃ ends, before relaxing and in one cell of its face, in O, La at 0.7 Å, O at 2.1 Å", "Cu₃Al ends, before relaxing and in one cell of its face, in Cu₃Al, Cu₃Al at 2.1 Å"], "other_endings": [], "bonding": "shortest distance across 1.83 Å (Al–O, the film's atom first); contacts within 1.17 times their covalent radii and 0.7 Å of both atoms' shortest: Al–O 3.2 per nm² at 1.83–1.84 Å, Cu–O 2.1 per nm² at 2.11–2.18 Å, Cu–La 11.8 per nm² at 3.08–3.68 Å, Al–La 1.1 per nm² at 3.48 Å", "structure": {"cell_A": [[-1.962, 10.195, 0.0], [-7.848, -6.797, 0.0], [0.0, 0.0, 43.2]], "symbols": "O La O La O O La O La O O La O La O O La O La O O La O La O O La O La O O La O La O O La O La O O La O La O O La O La O O La O La O O La O La O O La O La O O La O La O O La O La O O La O La O O La O La O O La O La O O La O La O O La O La O O La O La O Cu Cu Cu Al Cu Cu Cu Al Cu Cu Cu Al Cu Cu Cu Al Cu Cu Cu Al Cu Cu Cu Al Cu Cu Cu Al Cu Cu Cu Al Cu Cu Cu Al Cu Cu Cu Al Cu Cu Cu Al Cu Cu Cu Al Cu Cu Cu Al Cu Cu Cu Al Cu Cu Cu Al Cu Cu Cu Al Cu Cu Cu Al Cu Cu Cu Al Cu Cu Cu Al Cu Cu Cu Al Cu Cu Cu Al Cu Cu Cu Al Cu Cu Cu Al Cu Cu Cu Al", "substrate_atoms": 105, "positions_from_the_learned_potential_A": [[-5.89, -1.14, 7.0], [-3.93, -2.27, 7.63], [-5.88, -3.39, 9.16], [-5.89, -1.13, 10.66], [-3.92, -2.26, 11.33], [-5.89, -1.13, 13.1], [-3.92, -2.27, 13.76], [-5.89, -3.4, 15.25], [-5.89, -1.13, 16.74], [-3.92, -2.27, 17.4], [-5.89, -1.15, 19.14], [-3.94, -2.24, 19.83], [-5.87, -3.6, 21.57], [-5.91, -1.14, 23.03], [-3.9, -2.24, 23.57], [-7.85, 2.26, 7.0], [-5.89, 1.13, 7.63], [-7.85, 0.01, 9.16], [-7.85, 2.26, 10.66], [-5.88, 1.13, 11.33], [-7.85, 2.27, 13.1], [-5.89, 1.13, 13.76], [-7.85, 0.0, 15.25], [-7.85, 2.27, 16.74], [-5.89, 1.13, 17.4], [-7.89, 2.2, 19.12], [-5.91, 1.11, 19.84], [-8.0, -0.08, 21.6], [-7.97, 2.13, 22.93], [-6.02, 1.1, 23.69], [-3.93, 2.26, 7.0], [-1.96, 1.13, 7.63], [-3.92, 0.01, 9.16], [-3.93, 2.26, 10.66], [-1.96, 1.13, 11.33], [-3.92, 2.27, 13.1], [-1.96, 1.13, 13.76], [-3.92, 0.0, 15.25], [-3.92, 2.27, 16.74], [-1.96, 1.13, 17.4], [-3.9, 2.3, 19.33], [-1.92, 1.21, 19.88], [-4.37, -0.16, 21.47], [-4.15, 2.21, 22.82], [-2.09, 1.18, 22.41], [-5.89, 5.66, 7.0], [-3.93, 4.53, 7.63], [-5.88, 3.4, 9.16], [-5.89, 5.66, 10.66], [-3.92, 4.53, 11.33], [-5.89, 5.66, 13.1], [-3.92, 4.53, 13.76], [-5.89, 3.4, 15.25], [-5.89, 5.66, 16.74], [-3.92, 4.53, 17.4], [-5.88, 5.64, 19.26], [-3.9, 4.6, 19.88], [-6.23, 3.0, 21.42], [-5.88, 5.75, 22.85], [-3.98, 4.48, 22.37], [-7.85, -4.53, 7.0], [-7.85, 4.53, 7.63], [-7.85, -6.79, 9.16], [-7.85, -4.53, 10.66], [-7.85, 4.53, 11.33], [-7.85, -4.53, 13.1], [-7.85, 4.53, 13.76], [0.0, 0.0, 15.25], [-7.85, -4.53, 16.74], [-7.85, 4.53, 17.4], [-7.8, -4.58, 19.2], [-7.83, 4.42, 19.85], [-9.56, 3.26, 21.47], [-7.86, -4.63, 22.81], [-7.53, 4.37, 23.82], [-1.96, 5.66, 7.0], [-7.85, -2.27, 7.63], [-1.96, 3.4, 9.16], [-1.96, 5.66, 10.66], [-7.85, -2.26, 11.33], [-1.96, 5.66, 13.1], [-7.85, -2.27, 13.76], [-1.96, 3.4, 15.25], [-1.96, 5.66, 16.74], [-7.85, -2.27, 17.4], [-1.97, 5.68, 19.19], [-7.83, -2.28, 19.82], [-1.42, 3.61, 21.4], [-1.93, 5.47, 22.87], [-7.83, -2.46, 23.76], [-1.96, -1.14, 7.0], [-1.96, 7.92, 7.63], [-3.92, 6.8, 9.16], [-1.96, -1.13, 10.66], [-1.96, 7.93, 11.33], [-1.96, -1.13, 13.1], [-1.96, 7.93, 13.76], [-3.92, 6.8, 15.25], [-1.96, -1.13, 16.74], [-1.96, 7.93, 17.4], [-1.98, -1.03, 19.21], [-2.01, 7.94, 19.83], [-4.01, 7.13, 21.27], [-2.06, -1.11, 22.76], [-2.33, 7.71, 23.78], [-2.01, -1.53, 36.11], [-0.54, 2.72, 36.11], [-2.5, 1.02, 36.11], [-0.05, 0.17, 36.2], [-2.01, 2.43, 34.05], [-7.41, -5.23, 34.05], [-1.51, -0.11, 34.05], [-3.97, 0.72, 34.06], [-2.01, -1.53, 31.99], [-0.53, 2.71, 31.99], [-2.5, 1.01, 31.99], [-0.05, 0.17, 31.99], [-2.01, 2.43, 29.96], [-7.41, -5.21, 29.93], [-1.53, -0.14, 29.93], [-3.97, 0.73, 29.94], [-2.02, -1.55, 27.71], [-0.56, 2.75, 27.87], [-2.47, 1.04, 27.92], [-0.08, 0.17, 27.92], [-2.07, 2.46, 25.75], [-7.52, -5.19, 25.89], [-1.5, -0.06, 25.76], [-3.87, 0.69, 25.88], [-1.03, 5.27, 36.11], [-7.4, 2.72, 36.11], [-1.52, 7.82, 36.11], [-6.92, 0.17, 36.2], [-8.88, 2.43, 34.05], [-6.43, 1.57, 34.05], [-8.38, -0.11, 34.05], [-2.99, 7.52, 34.06], [-1.03, 5.26, 31.99], [-7.4, 2.71, 31.99], [-1.52, 7.81, 31.99], [-6.92, 0.17, 31.99], [-8.86, 2.42, 29.91], [-6.42, 1.59, 29.94], [-8.39, -0.12, 29.93], [-3.0, 7.53, 29.91], [-1.02, 5.25, 27.87], [-7.33, 2.71, 27.78], [-1.56, 7.8, 27.86], [-6.91, 0.23, 27.92], [-8.91, 2.49, 25.95], [-6.35, 1.54, 25.67], [-8.33, -0.1, 25.92], [-2.9, 7.52, 25.5], [-4.95, 1.87, 36.11], [-3.48, 6.12, 36.11], [-5.44, 4.42, 36.11], [-2.99, 3.57, 36.2], [-4.96, 5.83, 34.05], [-2.5, 4.97, 34.05], [-4.46, 3.29, 34.05], [-6.91, 4.12, 34.06], [-4.95, 1.86, 31.99], [-3.48, 6.11, 31.99], [-5.44, 4.41, 31.99], [-3.0, 3.57, 31.99], [-4.95, 5.82, 29.93], [-2.51, 4.99, 29.94], [-4.47, 3.28, 29.93], [-6.92, 4.12, 29.92], [-4.94, 1.84, 27.85], [-3.47, 6.12, 27.87], [-5.45, 4.42, 27.86], [-3.01, 3.56, 27.9], [-4.92, 5.8, 25.85], [-2.53, 4.96, 25.86], [-4.46, 3.31, 25.81], [-6.98, 4.16, 25.55], [-5.93, -4.93, 36.11], [-4.46, -0.68, 36.11], [-6.42, -2.37, 36.11], [-3.97, -3.23, 36.2], [-5.94, -0.97, 34.05], [-3.49, -1.83, 34.05], [-5.44, -3.51, 34.05], [-7.89, -2.67, 34.06], [-5.93, -4.93, 31.99], [-4.46, -0.69, 31.99], [-6.42, -2.39, 31.99], [-3.98, -3.23, 31.99], [-5.92, -0.98, 29.93], [-3.47, -1.83, 29.93], [-5.44, -3.53, 29.92], [-7.9, -2.67, 29.95], [-5.93, -4.98, 27.84], [-4.4, -0.7, 27.9], [-6.47, -2.42, 27.91], [-3.96, -3.2, 27.85], [-5.91, -0.99, 26.03], [-3.51, -1.86, 25.58], [-5.47, -3.5, 25.91], [-7.93, -2.63, 25.57]], "relaxed_positions_A": [[-5.89, -1.14, 7.0], [-3.93, -2.27, 7.63], [-5.88, -3.39, 9.16], [-5.89, -1.13, 10.66], [-3.92, -2.26, 11.33], [-5.89, -1.13, 13.1], [-3.92, -2.27, 13.76], [-5.89, -3.4, 15.25], [-5.89, -1.13, 16.74], [-3.92, -2.27, 17.4], [-5.89, -1.15, 19.15], [-3.93, -2.23, 19.84], [-5.91, -3.55, 21.53], [-5.89, -1.13, 23.0], [-3.91, -2.23, 23.5], [-7.85, 2.26, 7.0], [-5.89, 1.13, 7.63], [-7.85, 0.01, 9.16], [-7.85, 2.26, 10.66], [-5.88, 1.13, 11.33], [-7.85, 2.27, 13.1], [-5.89, 1.13, 13.76], [-7.85, 0.0, 15.25], [-7.85, 2.27, 16.74], [-5.89, 1.13, 17.4], [-7.88, 2.2, 19.11], [-5.92, 1.11, 19.85], [-7.96, -0.06, 21.55], [-7.96, 2.15, 22.91], [-6.0, 1.14, 23.65], [-3.93, 2.26, 7.0], [-1.96, 1.13, 7.63], [-3.92, 0.01, 9.16], [-3.93, 2.26, 10.66], [-1.96, 1.13, 11.33], [-3.92, 2.27, 13.1], [-1.96, 1.13, 13.76], [-3.92, 0.0, 15.25], [-3.92, 2.27, 16.74], [-1.96, 1.13, 17.4], [-3.9, 2.3, 19.33], [-1.92, 1.21, 19.9], [-4.31, -0.12, 21.43], [-4.1, 2.22, 22.82], [-2.04, 1.19, 22.48], [-5.89, 5.66, 7.0], [-3.93, 4.53, 7.63], [-5.88, 3.4, 9.16], [-5.89, 5.66, 10.66], [-3.92, 4.53, 11.33], [-5.89, 5.66, 13.1], [-3.92, 4.53, 13.76], [-5.89, 3.4, 15.25], [-5.89, 5.66, 16.74], [-3.92, 4.53, 17.4], [-5.87, 5.65, 19.26], [-3.89, 4.59, 19.9], [-6.22, 3.1, 21.37], [-5.87, 5.74, 22.83], [-3.97, 4.49, 22.42], [-7.85, -4.53, 7.0], [-7.85, 4.53, 7.63], [-7.85, -6.79, 9.16], [-7.85, -4.53, 10.66], [-7.85, 4.53, 11.33], [-7.85, -4.53, 13.1], [-7.85, 4.53, 13.76], [0.0, 0.0, 15.25], [-7.85, -4.53, 16.74], [-7.85, 4.53, 17.4], [-7.82, -4.58, 19.19], [-7.82, 4.43, 19.85], [-9.56, 3.26, 21.44], [-7.82, -4.62, 22.83], [-7.54, 4.39, 23.81], [-1.96, 5.66, 7.0], [-7.85, -2.27, 7.63], [-1.96, 3.4, 9.16], [-1.96, 5.66, 10.66], [-7.85, -2.26, 11.33], [-1.96, 5.66, 13.1], [-7.85, -2.27, 13.76], [-1.96, 3.4, 15.25], [-1.96, 5.66, 16.74], [-7.85, -2.27, 17.4], [-1.97, 5.68, 19.18], [-7.83, -2.29, 19.83], [-1.51, 3.6, 21.34], [-1.93, 5.51, 22.85], [-7.84, -2.43, 23.74], [-1.96, -1.14, 7.0], [-1.96, 7.92, 7.63], [-3.92, 6.8, 9.16], [-1.96, -1.13, 10.66], [-1.96, 7.93, 11.33], [-1.96, -1.13, 13.1], [-1.96, 7.93, 13.76], [-3.92, 6.8, 15.25], [-1.96, -1.13, 16.74], [-1.96, 7.93, 17.4], [-1.98, -1.04, 19.22], [-2.0, 7.94, 19.83], [-3.95, 7.08, 21.26], [-2.04, -1.1, 22.76], [-2.29, 7.73, 23.77], [-2.02, -1.53, 36.18], [-0.55, 2.72, 36.18], [-2.51, 1.03, 36.18], [-0.06, 0.17, 36.27], [-2.02, 2.43, 34.12], [-7.42, -5.22, 34.12], [-1.52, -0.11, 34.12], [-3.98, 0.73, 34.13], [-2.02, -1.53, 32.06], [-0.54, 2.71, 32.06], [-2.51, 1.01, 32.06], [-0.06, 0.17, 32.06], [-2.01, 2.41, 30.02], [-7.44, -5.23, 29.99], [-1.55, -0.15, 29.99], [-4.0, 0.73, 30.0], [-2.04, -1.57, 27.78], [-0.57, 2.75, 27.93], [-2.48, 1.01, 27.98], [-0.09, 0.16, 27.98], [-2.04, 2.47, 25.85], [-7.5, -5.17, 25.95], [-1.47, -0.06, 25.85], [-3.87, 0.7, 25.94], [-1.04, 5.27, 36.18], [-7.42, 2.72, 36.18], [-1.53, 7.82, 36.18], [-6.93, 0.17, 36.27], [-8.89, 2.43, 34.12], [-6.44, 1.57, 34.12], [-8.39, -0.11, 34.12], [-3.0, 7.52, 34.13], [-1.04, 5.26, 32.06], [-7.41, 2.71, 32.06], [-1.53, 7.81, 32.06], [-6.93, 0.17, 32.06], [-8.87, 2.4, 29.96], [-6.45, 1.59, 29.99], [-8.42, -0.13, 29.98], [-3.02, 7.52, 29.97], [-1.03, 5.24, 27.94], [-7.33, 2.72, 27.82], [-1.58, 7.78, 27.91], [-6.91, 0.2, 27.98], [-8.88, 2.5, 25.99], [-6.36, 1.54, 25.69], [-8.32, -0.1, 26.0], [-2.86, 7.55, 25.51], [-4.96, 1.87, 36.18], [-3.49, 6.12, 36.18], [-5.45, 4.42, 36.18], [-3.0, 3.57, 36.27], [-4.97, 5.83, 34.12], [-2.52, 4.97, 34.12], [-4.47, 3.29, 34.12], [-6.92, 4.12, 34.13], [-4.96, 1.87, 32.06], [-3.49, 6.11, 32.06], [-5.45, 4.41, 32.06], [-3.01, 3.57, 32.06], [-4.96, 5.8, 29.99], [-2.53, 4.97, 30.0], [-4.49, 3.26, 29.99], [-6.94, 4.11, 29.98], [-4.96, 1.84, 27.89], [-3.49, 6.11, 27.92], [-5.46, 4.39, 27.92], [-3.03, 3.54, 27.97], [-4.92, 5.81, 25.91], [-2.5, 4.99, 25.93], [-4.45, 3.35, 25.86], [-6.99, 4.22, 25.56], [-5.94, -4.93, 36.18], [-4.47, -0.68, 36.18], [-6.44, -2.37, 36.18], [-3.98, -3.23, 36.27], [-5.95, -0.97, 34.12], [-3.5, -1.83, 34.12], [-5.45, -3.51, 34.12], [-7.9, -2.67, 34.13], [-5.94, -4.93, 32.06], [-4.47, -0.68, 32.06], [-6.44, -2.39, 32.06], [-3.99, -3.23, 32.06], [-5.94, -1.0, 29.99], [-3.49, -1.84, 29.99], [-5.46, -3.55, 29.97], [-7.92, -2.69, 30.02], [-5.95, -4.99, 27.9], [-4.41, -0.71, 27.96], [-6.48, -2.43, 27.96], [-3.98, -3.23, 27.92], [-5.89, -0.98, 26.08], [-3.49, -1.87, 25.61], [-5.47, -3.48, 25.96], [-7.91, -2.6, 25.56]], "largest_force_eV_per_A": 0.046}, "run_times": ["structure search with the learned potential PET-MAD and D3 (201 atoms): 308 s on 16 vCPUs (Intel Xeon).", "r²SCAN+rVV10 potentials and edges of a bulk crystal in our DFT code (5 atoms): 6 s on 16 vCPUs (AMD EPYC).", "HSE06 band edges of a bulk crystal in our DFT code (5 atoms): 7 s on 16 vCPUs (AMD EPYC).", "r²SCAN+rVV10 relaxation of a slab in our DFT code, 3 runs (96 to 201 atoms): 71 to 2,099 s each on 16 vCPUs (AMD EPYC, Intel Xeon).", "r²SCAN+rVV10 single point of a slab in our DFT code (201 atoms): 643 s on 60 vCPUs (Intel Xeon).", "r²SCAN+rVV10 single point of a slab in our DFT code, 2 runs (96 to 105 atoms): 139 to 225 s each on 16 vCPUs (AMD EPYC, Intel Xeon)."]}